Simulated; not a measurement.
{"material": "Fm-3m NiO(100) on Fd-3m ZnGa₂O₄(100)", "family": "junctions of semiconductors and insulators", "design": {"substrate": "ZnGa2O4", "film": "NiO", "fit": 1}, "method": "One abrupt interface between two stoichiometric slabs in vacuum, at 0 K, with the film strained to the substrate. Indices are on the axes of each space group's standard setting. Each crystal was relaxed beforehand in r²SCAN+rVV10 in VASP. The learned potential PET-MAD ranked its faces and endings, and with D3 chose the arrangement, and but for magnetic metals and some other magnets set the film's thinning and inner displacements and each slab's far face, which DFT holds as they are. r²SCAN+rVV10 in our DFT code (PAW, 480 eV, dipole correction) relaxed up to 6 Å on each side of the interface, and the same atoms of each slab alone, for up to three pairs of endings. The values are those of the pair with the highest work of separation less the cost of its two cuts, which is the potential's less what the bare slabs gain in DFT. Band edges are those of the unstrained bulk crystals in HSE06, plus any spin–orbit shift from r²SCAN in VASP, lined up by the atoms' potentials in each slab's middle, and followed to the interface along any field there.", "check_against_measurements": {"summary": "The valence offsets were compared with published measurements on 103 pairs, whatever face was measured, and the conduction offsets on 40, many of them derived from measured gaps. They were 0.91 and 0.93 eV off (root mean square). Half of the valence offsets were within 0.38 eV, but 19 missed by over 1 eV, and the worst by 3.9 eV. Sorted afterwards, those with a face that is said to be made neutral by a partly filled plane, or with a warning of a field, did no better than predicting no change, and those with a gap of over 6 eV were about 1.2 eV off. The work and the dipole are unchecked. About a fifth of the library was added after this comparison: most of its magnets, ordered alloys and semimetals, every crystal of over 24 atoms, and those with Pr, Nd or a noble gas.", "properties": {"valence offset": {"bar": "missed, with a mean error in a change of 0.92 eV, against a bar of 0.35 and 1.76 for predicting no change", "least_change_taken_as_resolved": "0.95 eV"}, "conduction offset": {"bar": "missed, with a mean error in a change of 0.70 eV, against a bar of 0.35 and 1.42 for predicting no change", "least_change_taken_as_resolved": "0.95 eV"}}}, "known_limit": "Our DFT code often warns that a k-mesh, which is shifted off Γ, lacks the crystal's symmetry. For 107 bulk crystals with that warning, the HSE06 gaps were within 0.1 eV of VASP's. Its effect on the slabs is untested.", "warnings": ["HSE06 can miss a magnet's gap by over 1 eV. It makes those of iron(III)'s and chromium(III)'s oxides too wide, and those of manganese(II)'s compounds too narrow.", "Nothing tests how far the two crystals would react in time, or whether this interface could be grown. Other faces, endings or oxygen contents can give very different values."], "caution": "Some of these results are doubtful; see the notes after them.", "substrate": {"formula": "ZnGa2O4", "space_group": "Fd-3m", "lattice_lengths_A": [8.322, 8.322, 8.322], "face": "(100)", "cells_in_the_ending": 1, "outer_planes_before_relaxing": "GaO₂, Zn at 1.1 Å, Ga₂O₄ at 2.2 Å (the cut goes through a plane of Ga₂O₄, and leaves it partly filled, with GaO₂)", "on_the_relaxed_bare_face": "each element's outermost atom lies at a depth of 0.0 Å for O, 0.4 Å for Ga and 1.0 Å for Zn", "hse06_gap_eV": 4.42, "r2scan_rvv10_gap_without_spin_orbit_coupling_eV": 3.2, "spin_orbit_coupling_included": true, "bare_ionisation_energy_eV": 9.75, "bare_electron_affinity_eV": 5.33}, "film": {"formula": "NiO", "space_group": "Fm-3m", "lattice_lengths_A": [4.149, 4.149, 4.149], "face": "(100)", "cells_in_the_ending": 1, "outer_planes_before_relaxing": "Ni₂O₂, Ni₂O₂ at 2.1 Å", "on_the_relaxed_bare_face": "each element's outermost atom lies at a depth of 0.0 Å for O and 0.0 Å for Ni", "space_group_note": "The group is that without the spins. The cell was relaxed in a magnetic order of lower symmetry.", "note": "The lattice lengths are the unstrained crystal's, and the bare levels the strained film's.", "hse06_gap_eV": 4.63, "r2scan_rvv10_gap_without_spin_orbit_coupling_eV": 2.4, "spin_orbit_coupling_included": false, "bare_ionisation_energy_eV": 6.06, "bare_electron_affinity_eV": 1.44}, "fit": "2 cells of NiO(100) on 1 of ZnGa₂O₄(100), with [011] along [011], in 34.6 Å² and 135 atoms; the film is strained by +0.4% and +0.2% in the plane and +0.1% along its normal", "values": {"valence_offset_eV": 2.86, "conduction_offset_eV": 3.07, "work_of_separation_J_per_m2": 1.36, "shortest_distance_across_A": 1.92, "interface_dipole_eV": -0.83, "alignment": "staggered (type II), with the lower conduction edge in ZnGa₂O₄ and the higher valence edge in NiO"}, "standard_errors": {}, "definitions": {"valence_offset_eV": "The film's valence edge less the substrate's.", "conduction_offset_eV": "The film's conduction edge less the substrate's.", "work_of_separation_J_per_m2": "The energy to part the interface into two relaxed slabs, with the film still strained.", "shortest_distance_across_A": "The shortest distance between an atom of the substrate and one of the film.", "interface_dipole_eV": "How far joining raises the film's levels against the substrate's, from where a common vacuum level puts them."}, "search": ["the learned potential PET-MAD, with D3's dispersion, relaxed 32 placings of 2 pairs of endings, and has a work of separation of 1.51 J/m² for this one", "ZnGa₂O₄ ends, before relaxing and in one cell of its face, in GaO₂, Zn at 1.1 Å, Ga₂O₄ at 2.2 Å (the cut goes through a plane of Ga₂O₄, and leaves it partly filled, with GaO₂)", "NiO ends, before relaxing and in one cell of its face, in Ni₂O₂, Ni₂O₂ at 2.1 Å", "the potential has no spin, and was given Mg in place of Ni"], "other_endings": ["in the same DFT with ZnGa₂O₄ ending in another arrangement of the same planes, which ranks 0.06 J/m² behind: valence offset +2.01 eV, conduction offset +2.22 eV, dipole −0.98 eV and work of separation 1.28 J/m², with a bare ionisation energy of 9.05 eV for ZnGa₂O₄ and O–Ga nearest across (its joined cell's furthest atom, of Zn, moved 0.60 Å)"], "bonding": "shortest distance across 1.92 Å (O–Ga, the film's atom first); contacts within 1.17 times their covalent radii and 0.7 Å of both atoms' shortest: O–Ga 2.9 per nm² at 1.92 Å, Ni–O 5.8 per nm² at 2.00 Å", "magnetism": ["bulk NiO is antiferromagnetic, with 1.6 µB on Ni, which came lowest from 3 collinear starts in VASP's r²SCAN before it was relaxed, by 170 meV for each magnetic atom; longer and non-collinear orders weren't tried, and the real crystal's may differ", "in our DFT code's spheres, which differ from VASP's, its magnetic atoms nearest the interface have 1.5 to 1.6 µB on Ni, against 1.6 µB on Ni at the bare face; inside the slab they have 1.6 µB on Ni", "NiO's cells are counted as magnetic ones, and its slab's moments needn't cancel", "with spins started as in the bulk, the joined cell has 0.0 µB, and its parts 0.0"], "moments_of_the_structures_atoms_bohr_magnetons": [-0.0, -0.0, -0.0, -0.0, -0.0, -0.0, 0.0, -0.0, -0.0, 0.0, -0.0, -0.0, -0.0, -0.0, -0.0, -0.0, -0.0, -0.0, -0.0, -0.0, -0.0, -0.0, -0.0, -0.0, -0.0, -0.0, -0.0, -0.0, 0.0, -0.0, -0.0, -0.0, 0.0, -0.0, -0.0, -0.0, -0.0, -0.0, -0.0, -0.0, -0.0, -0.0, 0.0, -0.0, 0.0, -0.0, 0.0, -0.0, -0.0, -0.0, 0.0, -0.0, 0.0, -0.0, -0.0, -0.0, 0.0, 0.0, -0.0, 0.0, 0.0, 0.04, -0.04, 1.57, 0.06, -1.57, -0.06, 1.58, -0.03, -1.58, 0.03, 1.57, -0.0, -1.57, -0.0, 1.57, -0.0, -1.57, 0.0, 1.57, -0.0, -1.57, 0.0, 1.57, 0.0, -1.57, -0.0, 1.56, -0.01, -1.56, 0.01, 1.55, 0.04, -1.56, -0.04, 1.53, -0.05, -1.53, 0.06, 1.57, 0.06, -1.57, -0.06, 1.58, -0.03, -1.58, 0.03, 1.57, 0.0, -1.57, -0.0, 1.57, -0.0, -1.57, 0.0, 1.57, -0.0, -1.57, -0.0, 1.57, 0.0, -1.56, -0.0, 1.57, 0.03, -1.57, 0.01, 1.55, -0.01, -1.56, 0.01, 1.57, -0.06, -1.57, 0.02], "structure": {"cell_A": [[5.885, 0.0, 0.0], [0.0, 5.885, 0.0], [0.0, 0.0, 51.2]], "symbols": "O O Ga Zn O O Ga Ga O O Zn O O Ga Ga O O Zn O O Ga Ga O O Zn O O Ga Ga O O Zn O O Ga Ga O O Zn O O Ga Ga O O Zn O O Ga Ga O O Zn O O Ga Ga O O Zn Ga O O Ni O Ni O Ni O Ni O Ni O Ni O Ni O Ni O Ni O Ni O Ni O Ni O Ni O Ni O Ni O Ni O Ni O Ni O Ni O Ni O Ni O Ni O Ni O Ni O Ni O Ni O Ni O Ni O Ni O Ni O Ni O Ni O Ni O Ni O Ni O Ni O", "substrate_atoms": 63, "positions_from_the_learned_potential_A": [[4.22, 3.88, 6.67], [1.43, 2.68, 6.65], [5.84, 3.44, 7.02], [2.92, 3.0, 7.71], [5.83, 1.24, 8.81], [0.06, 4.54, 8.76], [4.43, 5.83, 8.96], [1.42, 0.06, 9.01], [2.9, 4.62, 9.02], [2.95, 1.31, 8.93], [0.01, 2.87, 9.94], [1.61, 0.03, 10.95], [4.27, 5.87, 10.92], [2.96, 1.48, 10.97], [2.93, 4.42, 10.99], [4.28, 2.95, 11.07], [1.61, 2.94, 11.07], [5.87, 0.0, 12.05], [2.94, 4.28, 12.97], [2.94, 1.61, 12.97], [1.47, 2.94, 13.06], [4.41, 2.94, 13.06], [-0.0, 1.61, 13.16], [-0.0, 4.28, 13.16], [2.94, -0.0, 14.1], [4.55, 2.94, 15.05], [1.34, 2.94, 15.05], [-0.0, 4.41, 15.14], [-0.0, 1.47, 15.14], [1.34, -0.0, 15.24], [4.55, -0.0, 15.24], [2.94, 2.94, 16.18], [-0.0, 1.34, 17.13], [-0.0, 4.55, 17.13], [4.41, -0.0, 17.22], [1.47, -0.0, 17.22], [2.94, 4.55, 17.32], [2.94, 1.34, 17.32], [0.0, 2.94, 18.26], [1.61, -0.0, 19.21], [4.28, -0.0, 19.21], [2.94, 1.47, 19.3], [2.94, 4.41, 19.3], [4.28, 2.94, 19.4], [1.61, 2.94, 19.4], [0.0, 5.88, 20.28], [2.94, 4.28, 21.33], [2.94, 1.6, 21.33], [1.48, 2.94, 21.36], [4.41, 2.94, 21.35], [0.03, 1.61, 21.43], [0.03, 4.28, 21.43], [2.98, 5.88, 22.47], [4.58, 2.94, 23.35], [1.24, 2.94, 23.42], [5.84, 4.45, 23.35], [5.84, 1.44, 23.35], [1.3, 5.88, 23.79], [4.64, 0.0, 23.49], [2.94, 2.94, 24.48], [2.22, 5.88, 25.52], [3.13, 4.38, 25.64], [3.12, 1.5, 25.64], [0.23, 4.42, 44.53], [4.64, 2.95, 44.55], [0.23, 1.48, 44.53], [4.64, 0.01, 44.55], [4.64, 2.95, 42.44], [0.23, 1.48, 42.42], [4.64, 0.01, 42.44], [0.23, 4.42, 42.42], [0.23, 1.48, 40.34], [4.64, 0.01, 40.32], [0.23, 4.42, 40.34], [4.65, 2.95, 40.32], [4.65, 0.01, 38.23], [0.23, 4.42, 38.23], [4.65, 2.95, 38.23], [0.23, 1.48, 38.23], [0.23, 4.42, 36.16], [4.65, 2.95, 36.16], [0.23, 1.48, 36.16], [4.65, 0.01, 36.16], [4.65, 2.94, 34.08], [0.23, 1.47, 34.08], [4.65, 0.0, 34.08], [0.23, 4.41, 34.08], [0.23, 1.47, 31.96], [4.64, 0.0, 32.01], [0.23, 4.42, 31.96], [4.65, 2.94, 31.99], [4.63, 0.0, 29.84], [0.25, 4.44, 29.91], [4.64, 2.94, 29.86], [0.25, 1.45, 29.91], [0.2, 4.39, 27.79], [4.69, 2.94, 27.85], [0.2, 1.5, 27.79], [4.65, 5.88, 27.83], [3.17, 4.42, 44.53], [1.7, 2.95, 44.55], [3.17, 1.48, 44.53], [1.7, 0.01, 44.55], [1.7, 2.95, 42.44], [3.17, 1.48, 42.42], [1.7, 0.01, 42.44], [3.17, 4.42, 42.42], [3.17, 1.48, 40.34], [1.7, 0.01, 40.32], [3.17, 4.42, 40.34], [1.7, 2.95, 40.32], [1.7, 0.01, 38.23], [3.18, 4.42, 38.23], [1.7, 2.95, 38.23], [3.18, 1.48, 38.23], [3.18, 4.42, 36.16], [1.7, 2.95, 36.16], [3.18, 1.48, 36.16], [1.7, 0.01, 36.16], [1.7, 2.94, 34.08], [3.18, 1.47, 34.08], [1.7, 0.0, 34.08], [3.18, 4.41, 34.08], [3.17, 1.47, 31.96], [1.7, 0.0, 32.01], [3.17, 4.41, 31.96], [1.7, 2.94, 32.01], [1.71, 0.0, 29.89], [3.16, 4.43, 29.9], [1.71, 2.94, 29.85], [3.16, 1.46, 29.9], [3.23, 4.33, 27.62], [1.66, 2.94, 27.85], [3.23, 1.55, 27.61], [1.6, 5.88, 27.43]], "relaxed_positions_A": [[4.22, 3.88, 6.67], [1.43, 2.68, 6.65], [5.84, 3.44, 7.02], [2.92, 3.0, 7.71], [5.83, 1.24, 8.81], [0.06, 4.54, 8.76], [4.43, 5.83, 8.96], [1.42, 0.06, 9.01], [2.9, 4.62, 9.02], [2.95, 1.31, 8.93], [0.01, 2.87, 9.94], [1.61, 0.03, 10.95], [4.27, 5.87, 10.92], [2.96, 1.48, 10.97], [2.93, 4.42, 10.99], [4.28, 2.95, 11.07], [1.61, 2.94, 11.07], [5.87, 0.0, 12.05], [2.94, 4.28, 12.97], [2.94, 1.61, 12.97], [1.47, 2.94, 13.06], [4.41, 2.94, 13.06], [0.0, 1.61, 13.16], [0.0, 4.28, 13.16], [2.94, 0.0, 14.1], [4.55, 2.94, 15.05], [1.34, 2.94, 15.05], [0.0, 4.41, 15.14], [0.0, 1.47, 15.14], [1.34, 0.0, 15.24], [4.55, 0.0, 15.24], [2.94, 2.94, 16.18], [0.0, 1.34, 17.13], [0.0, 4.55, 17.13], [4.41, 0.0, 17.22], [1.47, 0.0, 17.22], [2.94, 4.55, 17.32], [2.94, 1.34, 17.32], [0.0, 2.94, 18.26], [1.61, 0.0, 19.21], [4.28, 0.0, 19.21], [2.94, 1.47, 19.3], [2.94, 4.41, 19.3], [4.28, 2.94, 19.4], [1.61, 2.94, 19.4], [0.0, 5.88, 20.32], [2.94, 4.29, 21.31], [2.94, 1.6, 21.31], [1.49, 2.94, 21.4], [4.41, 2.94, 21.38], [0.03, 1.61, 21.44], [0.03, 4.27, 21.44], [2.95, 5.88, 22.52], [4.58, 2.94, 23.35], [1.26, 2.94, 23.43], [5.84, 4.45, 23.38], [5.84, 1.43, 23.38], [1.31, 5.88, 23.81], [4.65, -0.0, 23.45], [2.93, 2.94, 24.58], [2.25, 5.88, 25.6], [3.21, 4.4, 25.68], [3.2, 1.48, 25.68], [0.23, 4.44, 44.43], [4.64, 2.96, 44.44], [0.23, 1.49, 44.43], [4.64, 0.02, 44.44], [4.64, 2.97, 42.33], [0.23, 1.49, 42.31], [4.64, 0.02, 42.33], [0.23, 4.44, 42.32], [0.23, 1.49, 40.23], [4.64, 0.02, 40.22], [0.23, 4.44, 40.23], [4.64, 2.96, 40.22], [4.64, 0.02, 38.13], [0.23, 4.44, 38.13], [4.64, 2.97, 38.13], [0.23, 1.49, 38.13], [0.23, 4.43, 36.05], [4.64, 2.96, 36.05], [0.23, 1.49, 36.05], [4.64, 0.02, 36.05], [4.64, 2.96, 33.98], [0.23, 1.48, 33.98], [4.64, 0.01, 33.98], [0.23, 4.43, 33.98], [0.23, 1.48, 31.91], [4.64, 0.01, 31.91], [0.23, 4.42, 31.91], [4.64, 2.95, 31.9], [4.63, 0.0, 29.82], [0.25, 4.44, 29.84], [4.64, 2.94, 29.85], [0.25, 1.45, 29.84], [0.18, 4.38, 27.79], [4.69, 2.94, 27.87], [0.18, 1.48, 27.79], [4.64, 5.88, 27.82], [3.17, 4.44, 44.43], [1.7, 2.96, 44.44], [3.17, 1.49, 44.43], [1.7, 0.02, 44.44], [1.7, 2.97, 42.33], [3.17, 1.49, 42.31], [1.7, 0.02, 42.33], [3.17, 4.44, 42.32], [3.17, 1.49, 40.23], [1.7, 0.02, 40.22], [3.17, 4.44, 40.23], [1.7, 2.96, 40.22], [1.7, 0.02, 38.13], [3.17, 4.44, 38.13], [1.7, 2.97, 38.13], [3.17, 1.49, 38.13], [3.17, 4.43, 36.05], [1.7, 2.96, 36.05], [3.17, 1.49, 36.05], [1.7, 0.02, 36.05], [1.7, 2.96, 33.98], [3.17, 1.48, 33.98], [1.7, 0.01, 33.98], [3.17, 4.43, 33.98], [3.17, 1.48, 31.9], [1.7, 0.01, 31.9], [3.17, 4.42, 31.9], [1.7, 2.95, 31.91], [1.71, -0.0, 29.84], [3.15, 4.43, 29.81], [1.7, 2.94, 29.82], [3.15, 1.46, 29.81], [3.21, 4.33, 27.68], [1.65, 2.94, 27.81], [3.2, 1.55, 27.68], [1.56, 5.88, 27.39]], "largest_force_eV_per_A": 0.044}, "notes_on_the_results": {"warnings": ["ZnGa₂O₄'s bare levels, and so the dipole, are those of its partly filled plane, and may be far from a real surface's. So may the line-up, where the crystals hardly bond."]}, "run_times": ["structure search with the learned potential PET-MAD and D3 (135 atoms): 350 s on 16 vCPUs (AMD EPYC).", "r²SCAN+rVV10 potentials and edges of a bulk crystal in our DFT code, 2 runs (4 to 14 atoms): 4 to 7 s each on 16 vCPUs (AMD EPYC).", "HSE06 band edges of a bulk crystal in our DFT code, 2 runs (4 to 14 atoms): 9 to 18 s each on 16 vCPUs (AMD EPYC, Intel Xeon).", "r²SCAN+rVV10 relaxation of a slab in our DFT code, 5 runs (63 to 135 atoms): 64 to 1,927 s each on 16 vCPUs (AMD EPYC, Intel Xeon).", "r²SCAN+rVV10 single point of a slab in our DFT code, 5 runs (63 to 135 atoms): 39 to 511 s each on 16 vCPUs (AMD EPYC, Intel Xeon)."]}